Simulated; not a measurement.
{"series": "Core-level shifts of the host's atoms around a guest on a site of O next to W on a site of Hf in monoclinic HfO₂", "what_changes": "the guest and the charge, and with them at times the shape or the kind of site", "about": "These values are gathered from the members' own records, and the series may have further members that aren't given here. A pair of members is compared in the methods that have both. The methods disagree on it if two put it in opposite orders, each by more than any stated margin, and it's otherwise too close to tell if one is within that margin. Signs are counted likewise. A percentage is null where the mean size is within the margin. Agreement between methods doesn't show that they're right.", "quantities": [{"quantity": "the Hf 4f shift of the defect's own Hf, or else of the one whose bonds it changes most, or if our count of bonds finds none, of the one within 5.5 Å that has the largest initial-state shift, against its own site in the perfect crystal (or, if it's on none, the mean of the sites), in eV", "methods_and_checks": ["Each is a ΔSCF shift in VASP, with a whole core hole, on r²SCAN's structure in a cell of 144 sites, and is positive for a higher binding energy. A small v is a vacancy. This method missed its lab check: r²SCAN's shifts of hosts' atoms were a mean 56% off those measured for the same bonds at surfaces, at interfaces and in films, mostly too large at charged defects and too small at neutral ones, and its shifts of guests were 89% off. That of Si–H in silicon had the wrong sign, and no metal's line was checked. In our tests on a few gas molecules, this PAW file for Hf, with its frozen core, made Hf 4f shifts from the HfO₂ molecule's line about 0.3 eV (19%) larger than all-electron ΔSCF's in PySCF."], "members": [{"member": "C_O–W_Hf(0)", "note": "The Hf is on or near a site of its own, 2.2 Å from the nearest part of the defect, and has 6 O at 2.04 to 2.24 Å and 1 C at 2.20 Å. The site of O that holds C is of kind 2 of 2, which has 3 Hf at 2.04 to 2.14 Å in the perfect crystal.", "r²SCAN": -0.42, "HSE06": -0.41, "PBEsol": -0.41}, {"member": "S_O–W_Hf(+2)", "note": "The Hf is on or near a site of its own, 2.6 Å from the nearest part of the defect, and has 6 O at 2.03 to 2.26 Å and 1 S at 2.58 Å. The site of O that holds S is of kind 2 of 2, which has 3 Hf at 2.04 to 2.14 Å in the perfect crystal.", "r²SCAN": 0.35, "HSE06": 0.38, "PBEsol": 0.33}], "agreement": {"margin": 0.1, "all methods": {"on_each_member's_sign": {"agree": 2, "disagree": 0}, "on_each_pair's_order": {"agree": 1, "disagree": 0}}, "HSE06 against r²SCAN": {"on_each_member's_sign": {"agree": 2, "disagree": 0}, "on_each_pair's_order": {"agree": 1, "disagree": 0}, "mean_difference": 0.02, "mean_absolute_difference_as_percent_of_the_mean_size": 5.2, "mean_absolute_difference_in_changes_between_members_as_percent_of_their_mean_size": 2.6}, "PBEsol against r²SCAN": {"on_each_member's_sign": {"agree": 2, "disagree": 0}, "on_each_pair's_order": {"agree": 1, "disagree": 0}, "mean_difference": -0.005, "mean_absolute_difference_as_percent_of_the_mean_size": 3.9, "mean_absolute_difference_in_changes_between_members_as_percent_of_their_mean_size": 3.9}}}]}